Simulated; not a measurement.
{"material": "F-43m ZnSe(110) on Fd-3m Si(110)", "family": "junctions of semiconductors and insulators", "design": {"substrate": "Si", "film": "ZnSe", "fit": 1}, "method": "One abrupt interface between two stoichiometric slabs in vacuum, at 0 K, with the film strained to the substrate. Indices are on the axes of each space group's standard setting. Each crystal was relaxed beforehand in r²SCAN+rVV10 in VASP. The learned potential PET-MAD ranked its faces and endings, and with D3 chose the arrangement, and but for magnetic metals and some other magnets set the film's thinning and inner displacements and each slab's far face, which DFT holds as they are. r²SCAN+rVV10 in our DFT code (PAW, 480 eV, dipole correction) relaxed up to 6 Å on each side of the interface, and the same atoms of each slab alone, for up to three pairs of endings. The values are those of the pair with the highest work of separation less the cost of its two cuts, which is the potential's less what the bare slabs gain in DFT. Band edges are those of the unstrained bulk crystals in HSE06, plus any spin–orbit shift from r²SCAN in VASP, lined up by the atoms' potentials in each slab's middle, and followed to the interface along any field there.", "check_against_measurements": {"summary": "The valence offsets were compared with published measurements on 103 pairs, whatever face was measured, and the conduction offsets on 40, many of them derived from measured gaps. They were 0.91 and 0.93 eV off (root mean square). Half of the valence offsets were within 0.38 eV, but 19 missed by over 1 eV, and the worst by 3.9 eV. Sorted afterwards, those with a face that is said to be made neutral by a partly filled plane, or with a warning of a field, did no better than predicting no change, and those with a gap of over 6 eV were about 1.2 eV off. The work and the dipole are unchecked. About a fifth of the library was added after this comparison: most of its magnets, ordered alloys and semimetals, every crystal of over 24 atoms, and those with Pr, Nd or a noble gas.", "properties": {"valence offset": {"bar": "missed, with a mean error in a change of 0.92 eV, against a bar of 0.35 and 1.76 for predicting no change", "least_change_taken_as_resolved": "0.95 eV"}, "conduction offset": {"bar": "missed, with a mean error in a change of 0.70 eV, against a bar of 0.35 and 1.42 for predicting no change", "least_change_taken_as_resolved": "0.95 eV"}}}, "known_limit": "Our DFT code often warns that a k-mesh, which is shifted off Γ, lacks the crystal's symmetry. For 107 bulk crystals with that warning, the HSE06 gaps were within 0.1 eV of VASP's. Its effect on the slabs is untested.", "warnings": ["Nothing tests how far the two crystals would react in time, or whether this interface could be grown. Other faces, endings or oxygen contents can give very different values."], "caution": "Some of these results are doubtful; see the notes after them.", "substrate": {"formula": "Si", "space_group": "Fd-3m", "lattice_lengths_A": [5.431, 5.431, 5.431], "face": "(110)", "cells_in_the_ending": 1, "outer_planes_before_relaxing": "Si₂, Si₂ at 1.9 Å", "hse06_gap_eV": 1.12, "r2scan_rvv10_gap_without_spin_orbit_coupling_eV": 0.72, "spin_orbit_coupling_included": false, "bare_ionisation_energy_eV": 5.51, "bare_electron_affinity_eV": 4.39}, "film": {"formula": "ZnSe", "space_group": "F-43m", "lattice_lengths_A": [5.645, 5.645, 5.645], "face": "(110)", "cells_in_the_ending": 1, "outer_planes_before_relaxing": "ZnSe, ZnSe at 2.0 Å", "on_the_relaxed_bare_face": "each element's outermost atom lies at a depth of 0.0 Å for Se and 0.7 Å for Zn", "note": "The lattice lengths are the unstrained crystal's, and the bare levels the strained film's.", "hse06_gap_eV": 2.34, "r2scan_rvv10_gap_without_spin_orbit_coupling_eV": 1.87, "spin_orbit_coupling_included": true, "bare_ionisation_energy_eV": 6.15, "bare_electron_affinity_eV": 3.81}, "fit": "1 cell of ZnSe(110) on 1 of Si(110), with [1-10] along [1-10], in 20.9 Å² and 46 atoms; the film is strained by −3.8% and −3.8% in the plane and +3.1% along its normal", "values": {"valence_offset_eV": -0.97, "conduction_offset_eV": 0.26, "work_of_separation_J_per_m2": 1.99, "shortest_distance_across_A": 2.33, "interface_dipole_eV": -0.32, "alignment": "straddling (type I), with the lower conduction edge in Si and the higher valence edge in Si"}, "standard_errors": {}, "definitions": {"valence_offset_eV": "The film's valence edge less the substrate's.", "conduction_offset_eV": "The film's conduction edge less the substrate's.", "work_of_separation_J_per_m2": "The energy to part the interface into two relaxed slabs, with the film still strained.", "shortest_distance_across_A": "The shortest distance between an atom of the substrate and one of the film.", "interface_dipole_eV": "How far joining raises the film's levels against the substrate's, from where a common vacuum level puts them."}, "search": ["the learned potential PET-MAD, with D3's dispersion, relaxed 32 placings, and has a work of separation of 2.02 J/m² for this one", "Si ends, before relaxing and in one cell of its face, in Si₂, Si₂ at 1.9 Å", "ZnSe ends, before relaxing and in one cell of its face, in ZnSe, ZnSe at 2.0 Å", "the far face of Si, away from the interface, is capped with hydrogen, which the count of atoms includes"], "other_endings": [], "bonding": "shortest distance across 2.33 Å (Zn–Si, the film's atom first); contacts within 1.17 times their covalent radii and 0.7 Å of both atoms' shortest: Zn–Si 4.8 per nm² at 2.33 Å, Se–Si 4.8 per nm² at 2.38 Å", "structure": {"cell_A": [[3.84, 0.0, 0.0], [0.0, 5.431, 0.0], [0.0, 0.0, 56.0]], "symbols": "Si Si Si Si Si Si Si Si Si Si Si Si Si Si Si Si Si Si Si Si Si Si Si Si H H Zn Se Zn Se Zn Se Zn Se Zn Se Zn Se Zn Se Zn Se Zn Se Zn Se", "substrate_atoms": 26, "positions_from_the_learned_potential_A": [[0.01, 1.35, 7.72], [1.93, 0.02, 7.72], [1.93, 4.08, 9.62], [0.01, 2.72, 9.62], [0.0, 1.36, 11.54], [1.92, 0.0, 11.54], [1.92, 4.07, 13.45], [0.0, 2.72, 13.45], [0.0, 1.36, 15.37], [1.92, 0.0, 15.37], [1.92, 4.07, 17.29], [0.0, 2.72, 17.29], [0.0, 1.36, 19.21], [1.92, 0.0, 19.21], [1.92, 4.07, 21.13], [0.0, 2.72, 21.13], [0.0, 1.36, 23.05], [1.92, 0.0, 23.05], [1.92, 4.07, 24.98], [3.84, 2.72, 24.96], [3.84, 1.36, 26.86], [1.91, 0.01, 26.9], [1.91, 3.96, 28.74], [3.83, 2.64, 28.81], [0.01, 2.22, 6.51], [1.93, 4.58, 6.51], [1.91, 3.35, 48.81], [3.83, 2.18, 49.49], [3.84, 1.07, 47.34], [1.92, 5.05, 47.18], [1.92, 3.74, 45.14], [3.84, 2.3, 45.2], [3.84, 1.04, 43.12], [1.92, 5.05, 43.12], [1.92, 3.76, 41.06], [3.84, 2.33, 41.06], [3.84, 1.04, 39.01], [1.92, 5.05, 39.01], [1.92, 3.76, 36.95], [3.84, 2.33, 36.95], [3.84, 1.04, 34.92], [1.91, 5.04, 34.88], [1.92, 3.73, 32.86], [3.84, 2.31, 32.86], [3.83, 1.22, 30.67], [1.92, 5.12, 30.8]], "relaxed_positions_A": [[0.01, 1.35, 7.72], [1.93, 0.02, 7.72], [1.93, 4.08, 9.62], [0.01, 2.72, 9.62], [0.0, 1.36, 11.54], [1.92, 0.0, 11.54], [1.92, 4.07, 13.45], [0.0, 2.72, 13.45], [0.0, 1.36, 15.37], [1.92, 0.0, 15.37], [1.92, 4.07, 17.29], [0.0, 2.72, 17.29], [0.0, 1.36, 19.21], [1.92, 0.0, 19.21], [1.92, 4.07, 21.13], [0.0, 2.72, 21.13], [0.0, 1.36, 23.05], [1.92, 0.0, 23.05], [1.92, 4.07, 24.98], [3.84, 2.72, 24.96], [3.84, 1.36, 26.87], [1.92, 0.01, 26.91], [1.92, 3.97, 28.75], [3.84, 2.64, 28.83], [0.01, 2.22, 6.51], [1.93, 4.58, 6.51], [1.91, 3.34, 48.85], [3.83, 2.18, 49.52], [3.84, 1.07, 47.37], [1.91, 5.05, 47.21], [1.92, 3.74, 45.17], [3.84, 2.3, 45.24], [3.84, 1.04, 43.15], [1.92, 5.05, 43.15], [1.92, 3.76, 41.1], [3.84, 2.33, 41.1], [3.84, 1.04, 39.04], [1.92, 5.05, 39.04], [1.92, 3.76, 36.98], [3.84, 2.33, 36.98], [3.84, 1.04, 34.94], [1.92, 5.04, 34.92], [1.92, 3.74, 32.86], [3.84, 2.31, 32.88], [3.84, 1.23, 30.68], [1.92, 5.13, 30.82]], "largest_force_eV_per_A": 0.015}, "notes_on_the_results": {"warnings": ["Alone, the slab of Si has states deep in its gap, as a face that isn't fully reconstructed does. Its bare levels, the dipole and the work may therefore be far from a real surface's, and so may the line-up where the crystals hardly bond."]}, "run_times": ["structure search with the learned potential PET-MAD and D3 (46 atoms): 103 s on 16 vCPUs (AMD EPYC).", "r²SCAN+rVV10 potentials and edges of a bulk crystal in our DFT code, 2 runs (2 atoms): 5 s each on 16 vCPUs (Intel Xeon).", "HSE06 band edges of a bulk crystal in our DFT code, 2 runs (2 atoms): 6 s each on 16 vCPUs (AMD EPYC, Intel Xeon).", "r²SCAN+rVV10 relaxation of a slab in our DFT code, 3 runs (20 to 46 atoms): 23 to 48 s each on 16 vCPUs (AMD EPYC).", "r²SCAN+rVV10 single point of a slab in our DFT code, 3 runs (20 to 46 atoms): 8 to 28 s each on 16 vCPUs (AMD EPYC)."]}